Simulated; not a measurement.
{"property": "nucleation of a metal on a surface: a small cluster", "metal": "Ta", "atoms": 2, "substrate": "Si(111), with one H on each top Si atom", "series": ["Ta clusters on Si(111), with one H on each top Si atom, by the number of atoms", "Clusters of 2 atoms on Si(111), with one H on each top Si atom, by the metal", "Clusters of 2 Ta atoms, by the substrate"], "slab": "The slab was cut from the bulk crystal, with 3 bilayers and an H-capped back. The lowest bilayer and its H are held. Its cell has 72 atoms.", "method": "Plane-wave PAW DFT, with a dipole correction, a 2×2 k-mesh and 0.03 eV of Gaussian smearing, from which the energies are extrapolated to none. r²SCAN+rVV10 (cutoff 510 eV) chose the structures. PBEsol (510 eV) and rev-vdW-DF2 (510 eV) relaxed those again wherever they give a value, with no wider search. All are on r²SCAN+rVV10's lattice. HSE06+D3(BJ) (510 eV) gives single points on r²SCAN+rVV10's structures. In the DFT code each final energy had a search for lower electronic states with collinear spins, which doesn't try every magnetic order. There is no spin–orbit, zero-point or thermal term, and no vibrations were calculated. The free atom is in each method's lowest state, which needn't be the real atom's.", "search": "The learned potentials PET-MAD-S v1.6.0 and PET-OMat-S v1.0.0 (with D3) and a third one relaxed 486 random, grown and altered starts, some of them as deep as the lone adatom, and any that split or came within 4.3 Å of its periodic image was dropped. r²SCAN+rVV10 at 450 eV on a 1×1 k-mesh shifted off Γ began to relax 12 of their low structures, and went on with 4, of which 2 had the full settings. A potential also chose some of the relaxations' steps, but every structure here ends on DFT's own forces (at most 0.06 eV/Å, or 0.08 in the other relaxed methods). The lone adatom was relaxed from a structure that another search had found.", "definitions": "On the learned potentials most of this metal's clusters break bonds of this surface, so flat and heaped ones aren't compared. The energies are of the lowest structure that was met by relaxing clusters onto the surface, and include any reaction, so the binding against free atoms is only a lower bound. A positive binding is a gain.", "known_errors": "This method missed our own marks against measurements. In r²SCAN+rVV10, dimers' binding on metals had a median error of 47% (0.09 eV; always guessing the measured median gives 34%), too strong in 6 of 14, with the right sign in 10 of 11 changes over 0.1 eV. Lone atoms' binding, nearly all on metals, had a median error of 26% (0.53 eV; always guessing the measured median gives 15%), too strong in 21 of 26, with the right sign in 48 of 62 changes over 0.1 eV. Whether the flat cluster of six is the lower gave the observed wetting in 50 of 59 pairs, and wrongly said 'wets' in 9 and 'does not wet' in 0, while guessing that metals alone are wetted gets 50. No nitride, silica or passivated face was among these. A search of twice the effort from another seed, on 5 random pairs of this sort, ended over 0.1 eV lower for 3 of 10 structures and as much higher for 1 (by at most 0.6 eV, or 4% of that one's binding against free atoms).", "doubts": ["Some of these results are doubtful; see the notes after them."], "energies_eV": {"binding per atom, against lone adatoms": {"r²SCAN+rVV10": 0.57, "PBEsol": 0.27, "rev-vdW-DF2": 0.69, "HSE06+D3(BJ)": 0.46}, "energy per atom over the bulk metal": {"r²SCAN+rVV10": 2.79, "PBEsol": 2.48, "rev-vdW-DF2": 2.71}, "binding per atom, against free atoms": {"r²SCAN+rVV10": 5.51, "PBEsol": 6.45, "rev-vdW-DF2": 5.54, "HSE06+D3(BJ)": 5.44}}, "agreement_on_the_sign": {"binding per atom, against lone adatoms": "all 4 methods agree"}, "structures_in_r²SCAN+rVV10": {"surface_cell_ang": [[11.53, 0.0], [-5.77, 9.99]], "lowest": {"shape": "a line", "distances_between_neighbours_ang": [2.68], "each_atom's_nearest_in_the_slab_ang": ["H 1.83, H 2.04, Si 2.47, Si 2.47, Si 2.56, Si 2.69, Si 2.70, Si 2.76", "H 1.79, H 1.83, H 2.03, Si 2.56, Si 2.57, Si 2.75, Si 2.76"], "heights_over_the_clean_slab's_highest_atom_but_H_ang": [0.76, 1.89], "slab_bonds_parted": {"H–Si": 3, "Si–Si": 1}, "largest_move_of_a_slab_atom_but_H_ang": 0.8, "atoms'_Hirshfeld_moments_muB": [0.0, 0.0], "moment_of_the_cell_muB": 0.0, "highest_filled_and_lowest_empty_level_on_the_mesh_from_the_vacuum_eV": [-4.74, -4.37], "binding_within_the_cluster_lifted_off_and_frozen_eV": 2.72, "binding_of_that_frozen_cluster_to_the_slab_eV": 8.31, "distance_to_its_periodic_image_ang": 9.5, "atoms_from_its_middle_ang": ["Ta 1.00 0.69 -0.56", "Ta -1.00 -0.69 0.56"], "nearest_slab_atoms_ang": ["H -1.21 -0.58 2.34", "H -0.53 -2.35 -0.04", "H 0.58 0.42 1.20", "H 2.72 1.63 0.00", "Si 0.95 -1.72 -1.08", "Si -1.34 1.47 -0.77", "Si 3.03 1.85 -1.60", "Si -2.76 -1.55 -1.11", "Si 1.02 2.86 -2.16", "Si -0.84 -0.44 -2.18", "Si 2.93 -0.48 -2.14"]}}, "states_in_HSE06+D3(BJ)": {"lowest": {"moment_of_the_cell_muB": 0.0, "highest_filled_and_lowest_empty_level_on_the_mesh_from_the_vacuum_eV": [-4.84, -4.1]}, "clean slab": {"band_edges_from_the_vacuum_on_a_3x3_mesh_through_Gamma_eV": [-5.15, -3.44]}}, "lone_adatom": {"binding_against_the_free_atom_eV": {"r²SCAN+rVV10": 4.95, "PBEsol": 6.18, "rev-vdW-DF2": 4.85, "HSE06+D3(BJ)": 4.99}, "in_r²SCAN+rVV10": {"each_atom's_nearest_in_the_slab_ang": ["Si 2.44, Si 2.44, Si 2.45, Si 2.45, Si 2.71, Si 2.73"], "heights_over_the_clean_slab's_highest_atom_but_H_ang": [-4.58], "largest_move_of_a_slab_atom_but_H_ang": 0.13, "bader_charge_e": 0.71, "atoms'_Hirshfeld_moments_muB": [0.2], "moment_of_the_cell_muB": 0.5, "work_function_eV": 4.11}}, "free_atom's_unpaired_electrons": {"r²SCAN+rVV10": 3.0, "PBEsol": 3.0, "rev-vdW-DF2": 3.0, "HSE06+D3(BJ)": 3.0}, "bulk_metal_cohesive_energy_eV": {"r²SCAN+rVV10": 8.3, "PBEsol": 8.93, "rev-vdW-DF2": 8.26}, "clean_slab_in_r²SCAN+rVV10": {"band_edges_from_the_vacuum_on_a_3x3_mesh_through_Gamma_eV": [-4.92, -3.63]}, "notes_on_the_results": {"doubts": ["The lone adatom lies 4.6 Å below the slab's highest atom but H, and so in the surface or a hollow of it.", "In r²SCAN+rVV10 the lone adatom has sunk into the surface, while 2 of the 2 atoms of the cluster that the energies use lie over 1.5 Å higher. So its bindings against lone adatoms include the cost of bringing those up, and don't say how atoms bind when they meet on top of the surface.", "On the learned potentials, bonds of the slab parted under 100% of the clusters of four that were let down on it. Such structures are many, so a lower one may well have been missed, for the lone adatom too."]}, "run_times": ["relaxations with a learned potential, and not DFT, 3 runs (73 to 74 atoms): 10 to 16 s each on one shared H100.", "search for a cluster's structures on the learned potential PET-MAD-S v1.6.0, 2 runs (73 to 74 atoms): 306 to 556 s each on 8 vCPUs (Intel Xeon).", "search for a cluster's structures on the learned potential PET-OMat-S v1.0.0, 2 runs (73 to 74 atoms): 235 to 428 s each on 8 vCPUs (Intel Xeon).", "r²SCAN+rVV10 points of a first look at a cluster, in the DFT code, 9 runs (73 to 74 atoms): 77 to 173 s each on 8 vCPUs (AMD EPYC, AMD EPYC 9755, Intel Xeon).", "r²SCAN+rVV10 points of a first look at a cluster (first steps chosen on PET-MAD-S v1.6.0, corrected to them), in the DFT code, 4 runs (73 to 74 atoms): 110 to 547 s each on 8 vCPUs (AMD EPYC, AMD EPYC 9755, Intel Xeon).", "r²SCAN+rVV10 points of a first look at a cluster (first steps chosen on PET-OMat-S v1.0.0, corrected to them), in the DFT code, 3 runs (73 to 74 atoms): 100 to 156 s each on 8 vCPUs (AMD EPYC).", "r²SCAN+rVV10 points that relax a cluster, in the DFT code, 3 runs (73 to 74 atoms): 42 to 130 s each on 8 vCPUs (AMD EPYC, Intel Xeon).", "r²SCAN+rVV10 points that relax a cluster (first steps chosen on PET-OMat-S v1.0.0, corrected to them), in the DFT code, 3 runs (73 to 74 atoms): 53 to 167 s each on 8 vCPUs (AMD EPYC, AMD EPYC 9755, Intel Xeon).", "r²SCAN+rVV10 points that relax a cluster, with the search for lower states, in the DFT code (74 atoms): 295 s on 16 vCPUs (Intel Xeon).", "r²SCAN+rVV10 points that relax a cluster, with the search for lower states (first steps chosen on PET-OMat-S v1.0.0, corrected to them), in the DFT code, 2 runs (73 to 74 atoms): 246 to 305 s each on 16 vCPUs (AMD EPYC, Intel Xeon).", "search for a cluster's structures at the lone adatom's depth, on the learned potential PET-MAD-S v1.6.0 (74 atoms): 59 s on 16 vCPUs (AMD EPYC).", "search for a cluster's structures at the lone adatom's depth, on the learned potential PET-OMat-S v1.0.0 (74 atoms): 38 s on 16 vCPUs (Intel Xeon).", "r²SCAN+rVV10 points of a first look at a cluster (first steps chosen on PET-MAD-S v1.6.0, corrected to them), in the DFT code, 2 runs (74 atoms): 32 to 36 s each on one H100.", "r²SCAN+rVV10 points of a first look at a cluster (first steps chosen on PET-OMat-S v1.0.0, corrected to them), in the DFT code, 2 runs (74 atoms): 28 to 29 s each on one H100.", "PBEsol points that relax a cluster, with the search for lower states, in the DFT code (74 atoms): 260 s on 16 vCPUs (Intel Xeon).", "rev-vdW-DF2 points that relax a cluster, with the search for lower states, in the DFT code (74 atoms): 239 s on 16 vCPUs (Intel Xeon Platinum 8375C).", "HSE06+D3(BJ) single point of a cluster on its slab, with the search for lower states, in the DFT code, 2 runs (73 to 74 atoms): 507 to 965 s each on 32 vCPUs (AMD EPYC 9755, Intel Xeon).", "r²SCAN+rVV10 single points of a cluster lifted off its slab, with the search for lower states, in the DFT code (2 atoms): 524 s on 8 vCPUs (AMD EPYC 9755).", "r²SCAN+rVV10 relaxation of a clean slab (72 atoms): 62 s on 16 vCPUs (AMD EPYC).", "test of whether clusters break a slab's bonds, on the learned potential PET-MAD-S v1.6.0 (76 atoms): 377 s on 4 vCPUs (AMD EPYC).", "test of whether clusters break a slab's bonds, on the learned potential PET-OMat-S v1.0.0 (76 atoms): 208 s on 4 vCPUs (AMD EPYC).", "drawing of a cluster's random starts, 5 runs (73 to 75 atoms): 1 to 2 s each on 4 vCPUs (AMD EPYC, Intel Xeon).", "PBEsol relaxation of a clean slab, 2 runs (72 atoms): 11 to 63 s each on 16 vCPUs (AMD EPYC).", "PBEsol points that relax a cluster, with the search for lower states (first steps chosen on PET-OMat-S v1.0.0, corrected to them), in the DFT code (73 atoms): 135 s on 16 vCPUs (Intel Xeon).", "rev-vdW-DF2 relaxation of a clean slab, 2 runs (72 atoms): 18 to 55 s each on 16 vCPUs (AMD EPYC).", "rev-vdW-DF2 points that relax a cluster, with the search for lower states (first steps chosen on PET-OMat-S v1.0.0, corrected to them), in the DFT code (73 atoms): 132 s on 16 vCPUs (AMD EPYC).", "r²SCAN+rVV10 points that relax a cluster, with the search for lower states, in the DFT code, 2 runs (73 atoms): 19 to 23 s each on one H100.", "PBEsol points that relax a cluster, with the search for lower states, in the DFT code (73 atoms): 13 s on one H100.", "rev-vdW-DF2 points that relax a cluster, with the search for lower states, in the DFT code (73 atoms): 17 s on one H100.", "HSE06+D3(BJ) single point of a cluster on its slab, with the search for lower states, in the DFT code (73 atoms): 37 s on one H100.", "r²SCAN+rVV10 single point of a clean slab, with the search for lower states, in the DFT code (72 atoms): 60 s on 16 vCPUs (AMD EPYC).", "r²SCAN+rVV10 states of a free atom in the DFT code (1 atoms): 64 s on 8 vCPUs (AMD EPYC).", "r²SCAN+rVV10 relaxation of a bulk metal in the DFT code (1 atoms): 15 s on 8 vCPUs (AMD EPYC).", "r²SCAN+rVV10 single point of a clean slab, for its band edges, in the DFT code (72 atoms): 10 s on one H200.", "PBEsol single point of a clean slab, with the search for lower states, in the DFT code (72 atoms): 51 s on 16 vCPUs (AMD EPYC).", "PBEsol states of a free atom in the DFT code (1 atoms): 22 s on 8 vCPUs (AMD EPYC).", "PBEsol relaxation of a bulk metal in the DFT code (1 atoms): 12 s on 8 vCPUs (AMD EPYC).", "rev-vdW-DF2 single point of a clean slab, with the search for lower states, in the DFT code (72 atoms): 53 s on 16 vCPUs (AMD EPYC).", "rev-vdW-DF2 states of a free atom in the DFT code (1 atoms): 44 s on 8 vCPUs (AMD EPYC).", "rev-vdW-DF2 relaxation of a bulk metal in the DFT code (1 atoms): 13 s on 8 vCPUs (AMD EPYC).", "HSE06+D3(BJ) single point of a clean slab, with the search for lower states, in the DFT code (72 atoms): 27 s on one H200.", "HSE06+D3(BJ) states of a free atom in the DFT code (1 atoms): 63 s on 8 vCPUs (AMD EPYC).", "HSE06+D3(BJ) single point of a clean slab, for its band edges, in the DFT code (72 atoms): 11 s on one H100."]}